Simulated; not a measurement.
{"subject": "Diffusion of Cu's own atoms along the coincidence interface of Cu(001) with TiN(001)", "series": ["Solutes and the host's own atoms diffusing along the coincidence interface of Cu(001) with TiN(001), in which the moving element changes", "Diffusion of the host's own atoms along interfaces of Cu (fcc), in which the liner or cap changes"], "method": "Plane-wave PAW r²SCAN, at a cutoff of 510 eV, with no spin–orbit coupling, zero-point energy, tunnelling or entropy. The periodic cell has 177 sites and one defect, 9.1 Å from its images. Its size is fixed, as are the atoms at its second interface, 15.0 Å away through the Cu and 8.7 Å on the other side. The perfect crystal's cell has 108 sites, and meshes that are about as dense. A learned potential proposed the defect's forms and the hops between them, some of several atoms at once, from 4.5 Å into the Cu, where heights are negative, to 1.0 Å beyond the interface. An optimiser of ours then relaxed on r²SCAN's forces the forms that might be lowest, and the forms and saddles of the lowest routes, aiming at 0.03 eV/Å, on 5 k-points and with a Gaussian smearing of 0.25 eV. Those runs had no spin. Hops in which atoms pass from site to site in a ring round the cell were left out. Each relaxed hop was traced from end to end, in steps that move no atom by more than about 1 Å, so a short one may have no points but its ends and its top. No frequencies were calculated. Each energy is a single point on 30 k-points, with a search for lower electronic states, extrapolated from a smearing of 0.15 eV. There the program solves a few k-points and interpolates to the rest, and the search's trials take a coarser mesh. The other methods are such single points on r²SCAN's deciding structures, on 30 k-points, scaled to their own volume of Cu: PBEsol (480 eV, lengths × 0.9964) and RPBE (480 eV, lengths × 1.0269). Lengths, charges and moments are r²SCAN's. A route is a chain of hops that carries the defect on without end, at least partly along the named direction, and its migration barrier is its highest point over that defect's lowest form. An activation energy adds the cost of forming that defect, with the host's atoms taken from or given to the perfect crystal.", "known_errors": "In random cases without a gap, a second search, twice as hard and on another potential, changed the easiest direction's value by 0.03 eV on average (2% of the mean value), and by over 0.1 eV in 4 of 32, and the other direction's by 0.02 eV on average (1% of the mean value), and by over 0.1 eV in 3 of 32. In tests, mostly of metals' grain boundaries, a new search in a cell of about twice the area changed the easiest direction's value by 0.15 eV on average (8% of the mean value), and by over 0.1 eV in 7 of 12, and the other direction's by 0.13 eV on average (6% of the mean value), and by over 0.1 eV in 3 of 11. One ordered boundary or interface at 0 K isn't a real one, which is more disordered and has many routes.", "lab_check": "This sort missed its lab check, of activation energies along wires' interfaces. Differences between liners or caps were off by 0.39 eV, or 128% of their measured size. Real liners and caps are often amorphous, and ours are crystals.", "clean_interface": {"method": "r²SCAN", "surface_cells_of_wire_and_partner": [13, 9], "angle_between_their_shortest_lattice_vectors_deg": 33.7, "wire_strain_percent": 0, "partner_principal_strains_percent": [1.5, 1.5], "wire_thickness_A": 15.0, "partner_thickness_A": 8.6, "wire_atoms_in_a_full_layer": 13, "wire_atoms_added_at_the_interface": 1, "wires_outer_layers": [{"atoms": 14, "spacing_from_the_partners_first_layer_A": 2.32}], "pairs_across_the_interface": {"Cu-N": {"shortest_A": 1.99, "within_2.44_A": {"pairs_per_nm2": 7.2, "mean_A": 2.01}}, "Cu-Ti": {"shortest_A": 2.67, "within_3.5_A": {"pairs_per_nm2": 45.7, "mean_A": 2.96}}}, "work_of_separation_J_m2": 1.44, "parted_face": "The faces keep the interface's own arrangement or number of atoms, so they aren't both perfect.", "work_of_adhesion_against_a_perfect_face_J_m2": 1.32, "work_of_parting_one_layer_within_the_wire_J_m2": 2.85, "found_by": "learned potentials' searches over translations and the number of the wire's atoms, with the lowest forms relaxed in r²SCAN. The orientation and termination were chosen, and the interface was kept sharp."}, "in_the_perfect_crystal": [{"defect": "the Cu vacancy", "searched": {"PET-MAD": {"starts": 5, "forms": 1, "paths": 1}, "r²SCAN": {"forms": 1, "paths": 1}}, "forms": [{"form": "A", "emptiest_Cu_site_before_it_was_emptied": {"neighbours_A": {"Cu": [2.53, 2.53, 2.53, 2.53, 2.53, 2.53, 2.53, 2.53, 2.53, 2.53, 2.53, 2.53]}, "next_atom_beyond_those_A": 3.58, "Voronoi_volume_A3": 11.4}, "nearest_atom_to_that_site_now_A": 2.5, "over_the_lowest_form_eV": {"r²SCAN": 0.0}}], "formation_energy_eV": {"r²SCAN": 1.16, "PBEsol": 1.26, "RPBE": 1.01}, "main_hops": [{"hop": 1, "between_forms": ["A", "A"], "atoms_that_move_A": [["Cu", 2.47]], "Cu_at_the_top": {"neighbours_A": {"Cu": [2.34, 2.34, 2.34, 2.34, 2.71, 2.72, 2.72, 2.72]}, "next_atom_beyond_those_A": 3.31, "Voronoi_volume_A3": 14.4, "Bader_charge_e": 0.08}, "top_over_its_two_ends_eV": {"r²SCAN": [0.8, 0.8]}, "top_over_the_lowest_form_eV": {"r²SCAN": 0.8}}], "lowest_route_in_any_direction": {"hops_in_a_repeat": 1, "repeat_A": 2.53, "highest_hop": 1, "migration_barrier_eV": {"r²SCAN": 0.8, "PBEsol": 0.81, "RPBE": 0.69}}}, {"defect": "the Cu interstitial", "searched": {"PET-MAD": {"starts": 36, "forms": 2, "paths": 381}, "r²SCAN": {"forms": 1, "paths": 1, "further_tops_looked_at": 4}}, "forms": [{"form": "A", "Cu_atom_farthest_off_a_site": {"neighbours_A": {"Cu": [2.1, 2.23, 2.23, 2.23, 2.23, 2.5, 2.64, 2.64, 2.64, 2.64]}, "next_atom_beyond_those_A": 3.61, "Voronoi_volume_A3": 10.1, "from_the_nearest_Cu_site_A": 1.05, "Bader_charge_e": -0.12}, "host_atoms_well_off_their_sites": 2, "over_the_lowest_form_eV": {"r²SCAN": 0.0}}], "formation_energy_eV": {"r²SCAN": 3.5, "PBEsol": 3.63, "RPBE": 3.05}, "main_hops": [{"hop": 1, "between_forms": ["A", "A"], "atoms_that_move_A": [["Cu", 1.7], ["Cu", 1.7], ["Cu", 1.02], ["Cu", 1.01]], "Cu_at_the_top": {"neighbours_A": {"Cu": [2.13, 2.14, 2.21, 2.21, 2.32, 2.32, 2.59, 2.59]}, "next_atom_beyond_those_A": 3.11, "Voronoi_volume_A3": 10.1, "Bader_charge_e": -0.12}, "top_over_its_two_ends_eV": {"r²SCAN": [0.13, 0.13]}, "top_over_the_lowest_form_eV": {"r²SCAN": 0.13}}], "lowest_route_in_any_direction": {"hops_in_a_repeat": 2, "repeat_A": 7.15, "highest_hop": 1, "migration_barrier_eV": {"r²SCAN": 0.13, "PBEsol": 0.14, "RPBE": 0.12}}}], "at_the_interface": [{"defect": "the Cu vacancy", "searched": {"PET-MAD": {"starts": 46, "forms": 15, "paths": 45}, "r²SCAN": {"forms": 8, "paths": 3, "further_tops_looked_at": 3}}, "forms": [{"form": "A", "emptiest_Cu_site_before_it_was_emptied": {"height_A": -1.44, "neighbours_A": {"Cu": [2.35, 2.36, 2.41, 2.51, 2.51, 2.59, 2.61, 2.69, 2.81], "Ti": [2.67]}, "next_atom_beyond_those_A": 3.06, "Voronoi_volume_A3": 12.7}, "nearest_atom_to_that_site_now_A": 1.53, "host_atoms_well_off_their_sites": 3, "over_the_lowest_form_eV": {"r²SCAN": 0.0}}, {"form": "B", "emptiest_Cu_site_before_it_was_emptied": {"height_A": -1.44, "neighbours_A": {"Cu": [2.35, 2.36, 2.41, 2.51, 2.51, 2.59, 2.61, 2.69, 2.81], "Ti": [2.67]}, "next_atom_beyond_those_A": 3.06, "Voronoi_volume_A3": 12.7}, "nearest_atom_to_that_site_now_A": 1.64, "host_atoms_well_off_their_sites": 1, "over_the_lowest_form_eV": {"r²SCAN": 0.04}}, {"form": "C", "emptiest_Cu_site_before_it_was_emptied": {"height_A": -1.56, "neighbours_A": {"Cu": [2.34, 2.36, 2.4, 2.42, 2.43, 2.45, 2.57, 2.57, 2.81], "Ti": [2.69]}, "next_atom_beyond_those_A": 3.22, "Voronoi_volume_A3": 11.8}, "nearest_atom_to_that_site_now_A": 2.01, "over_the_lowest_form_eV": {"r²SCAN": 0.05}}, {"form": "D", "emptiest_Cu_site_before_it_was_emptied": {"height_A": -1.39, "neighbours_A": {"Cu": [2.44, 2.44, 2.45, 2.47, 2.48, 2.48, 2.56, 2.61, 2.87], "Ti": [2.76], "N": [2.86]}, "next_atom_beyond_those_A": 3.27, "Voronoi_volume_A3": 12.6}, "nearest_atom_to_that_site_now_A": 1.35, "host_atoms_well_off_their_sites": 1, "over_the_lowest_form_eV": {"r²SCAN": 0.22}}, {"form": "E", "emptiest_Cu_site_before_it_was_emptied": {"height_A": -3.28, "neighbours_A": {"Cu": [2.36, 2.36, 2.45, 2.45, 2.48, 2.48, 2.53, 2.53, 2.64, 2.64, 2.96, 2.96]}, "next_atom_beyond_those_A": 3.42, "Voronoi_volume_A3": 11.7}, "nearest_atom_to_that_site_now_A": 1.97, "over_the_lowest_form_eV": {"r²SCAN": 0.24}}, {"form": "F", "emptiest_Cu_site_before_it_was_emptied": {"height_A": -0.77, "neighbours_A": {"N": [1.99]}, "next_atom_beyond_those_A": 2.41, "Voronoi_volume_A3": 12.0}, "nearest_atom_to_that_site_now_A": 1.34, "host_atoms_well_off_their_sites": 1, "over_the_lowest_form_eV": {"r²SCAN": 0.26}}, {"form": "G", "emptiest_Cu_site_before_it_was_emptied": {"height_A": -1.39, "neighbours_A": {"Cu": [2.44, 2.44, 2.45, 2.47, 2.48, 2.48, 2.56, 2.61, 2.87], "Ti": [2.76], "N": [2.86]}, "next_atom_beyond_those_A": 3.27, "Voronoi_volume_A3": 12.6}, "nearest_atom_to_that_site_now_A": 1.45, "host_atoms_well_off_their_sites": 2, "over_the_lowest_form_eV": {"r²SCAN": 0.28}}], "formation_energy_eV": {"r²SCAN": 0.25, "PBEsol": 0.24, "RPBE": 0.28}, "main_hops": [{"hop": 1, "between_forms": ["B", "A"], "atoms_that_move_A": [["Cu", 1.52], ["Cu", 1.25]], "Cu_at_the_top": {"height_A": -1.12, "neighbours_A": {"Cu": [2.39, 2.44, 2.47, 2.51, 2.52, 2.62, 2.67], "N": [2.45], "Ti": [2.63]}, "next_atom_beyond_those_A": 3.13, "Voronoi_volume_A3": 13.0, "Bader_charge_e": -0.09}, "top_over_its_two_ends_eV": {"r²SCAN": [0.15, 0.18]}, "top_over_the_lowest_form_eV": {"r²SCAN": 0.18}}, {"hop": 2, "between_forms": ["F", "B"], "atoms_that_move_A": [["Cu", 1.54], ["Cu", 1.31], ["Cu", 1.03]], "Cu_at_the_top": {"height_A": -1.03, "neighbours_A": {"N": [2.34], "Cu": [2.4, 2.4, 2.43, 2.46, 2.59, 2.69, 2.96], "Ti": [2.64, 2.96]}, "next_atom_beyond_those_A": 3.05, "Voronoi_volume_A3": 12.8, "Bader_charge_e": -0.04}, "top_over_its_two_ends_eV": {"r²SCAN": [0.21, 0.43]}, "top_over_the_lowest_form_eV": {"r²SCAN": 0.47}}], "lowest_route_along_[110]": {"hops_in_a_repeat": 4, "repeat_A": {"[110]": 7.59, "[-110]": 5.06}, "highest_hop": 2, "migration_barrier_eV": {"r²SCAN": 0.47, "PBEsol": 0.48, "RPBE": 0.43}}, "lowest_route_along_[-110]": {"hops_in_a_repeat": 4, "repeat_A": {"[110]": 7.59, "[-110]": 5.06}, "highest_hop": 2, "migration_barrier_eV": {"r²SCAN": 0.47, "PBEsol": 0.48, "RPBE": 0.43}}}, {"defect": "the Cu interstitial", "searched": {"PET-MAD": {"starts": 198, "forms": 19, "paths": 195}, "r²SCAN": {"forms": 7, "paths": 4, "further_tops_looked_at": 9}}, "forms": [{"form": "A", "Cu_atom_farthest_off_a_site": {"height_A": -1.45, "neighbours_A": {"Cu": [2.3, 2.3, 2.33, 2.33, 2.58, 2.59, 2.61, 2.61], "Ti": [2.6]}, "next_atom_beyond_those_A": 3.23, "Voronoi_volume_A3": 12.2, "from_the_nearest_Cu_site_A": 1.28, "Bader_charge_e": -0.21}, "host_atoms_well_off_their_sites": 3, "over_the_lowest_form_eV": {"r²SCAN": 0.0}}, {"form": "B", "Cu_atom_farthest_off_a_site": {"height_A": -0.69, "neighbours_A": {"N": [1.94], "Cu": [2.29, 2.31, 2.47, 2.54]}, "next_atom_beyond_those_A": 2.65, "Voronoi_volume_A3": 11.8, "from_the_nearest_Cu_site_A": 1.42, "Bader_charge_e": 0.0}, "host_atoms_well_off_their_sites": 8, "over_the_lowest_form_eV": {"r²SCAN": 0.28}}, {"form": "C", "Cu_atom_farthest_off_a_site": {"height_A": -0.75, "neighbours_A": {"N": [1.96], "Cu": [2.35, 2.35]}, "next_atom_beyond_those_A": 2.6, "Voronoi_volume_A3": 12.0, "from_the_nearest_Cu_site_A": 1.38, "Bader_charge_e": 0.03}, "host_atoms_well_off_their_sites": 7, "over_the_lowest_form_eV": {"r²SCAN": 0.41}}, {"form": "D", "Cu_atom_farthest_off_a_site": {"height_A": -0.76, "neighbours_A": {"N": [1.97], "Cu": [2.33, 2.34]}, "next_atom_beyond_those_A": 2.59, "Voronoi_volume_A3": 12.3, "from_the_nearest_Cu_site_A": 1.3, "Bader_charge_e": 0.08}, "host_atoms_well_off_their_sites": 5, "over_the_lowest_form_eV": {"r²SCAN": 0.45}}, {"form": "E", "Cu_atom_farthest_off_a_site": {"height_A": -3.0, "neighbours_A": {"Cu": [2.27, 2.31, 2.32, 2.33, 2.36, 2.39, 2.46, 2.54, 2.69, 2.78, 2.81]}, "next_atom_beyond_those_A": 3.36, "Voronoi_volume_A3": 10.7, "from_the_nearest_Cu_site_A": 1.25, "Bader_charge_e": -0.08}, "host_atoms_well_off_their_sites": 2, "over_the_lowest_form_eV": {"r²SCAN": 0.62}}], "formation_energy_eV": {"r²SCAN": 0.45, "PBEsol": 0.47, "RPBE": 0.31}, "main_hops": [{"hop": 1, "between_forms": ["C", "D"], "atoms_that_move_A": [["Cu", 1.17]], "Cu_at_the_top": {"height_A": -0.91, "neighbours_A": {"N": [2.24], "Cu": [2.31, 2.35, 2.42, 2.47, 2.49, 2.56], "Ti": [2.53]}, "next_atom_beyond_those_A": 2.87, "Voronoi_volume_A3": 11.9, "Bader_charge_e": -0.06}, "top_over_its_two_ends_eV": {"r²SCAN": [0.07, 0.03]}, "top_over_the_lowest_form_eV": {"r²SCAN": 0.48}}, {"hop": 2, "between_forms": ["B", "D"], "atoms_that_move_A": [["Cu", 1.52], ["Cu", 1.17], ["Cu", 1.02], ["Cu", 0.85]], "Cu_at_the_top": {"height_A": -1.15, "neighbours_A": {"Cu": [2.36, 2.37, 2.42, 2.48, 2.51, 2.73, 2.94], "N": [2.49], "Ti": [2.75]}, "next_atom_beyond_those_A": 3.03, "Voronoi_volume_A3": 12.9, "Bader_charge_e": -0.02}, "top_over_its_two_ends_eV": {"r²SCAN": [0.34, 0.17]}, "top_over_the_lowest_form_eV": {"r²SCAN": 0.61}}, {"hop": 3, "between_forms": ["A", "B"], "atoms_that_move_A": [["Cu", 2.05], ["Cu", 0.94], ["Cu", 0.83]], "Cu_at_the_top": {"height_A": -1.08, "neighbours_A": {"Cu": [2.29, 2.31, 2.34, 2.4, 2.46, 2.79], "Ti": [2.52], "N": [2.58]}, "next_atom_beyond_those_A": 3.04, "Voronoi_volume_A3": 12.3, "Bader_charge_e": -0.12}, "top_over_its_two_ends_eV": {"r²SCAN": [0.66, 0.39]}, "top_over_the_lowest_form_eV": {"r²SCAN": 0.66}}], "lowest_route_along_[110]": {"highest_hop": 3, "migration_barrier_eV": {"r²SCAN": 0.66, "PBEsol": 0.67, "RPBE": 0.57}}, "lowest_route_along_[-110]": {"highest_hop": 3, "migration_barrier_eV": {"r²SCAN": 0.66, "PBEsol": 0.67, "RPBE": 0.57}}}], "result": {"in the perfect crystal": {"carried_in_r²SCAN_by": "the Cu vacancy", "activation_energy_eV": {"r²SCAN": 1.96, "PBEsol": 2.07, "RPBE": 1.69}}, "along [110]": {"carried_in_r²SCAN_by": "the Cu vacancy", "activation_energy_eV": {"r²SCAN": 0.72, "PBEsol": 0.71, "RPBE": 0.71}}, "along [-110]": {"carried_in_r²SCAN_by": "the Cu vacancy", "activation_energy_eV": {"r²SCAN": 0.72, "PBEsol": 0.71, "RPBE": 0.71}}, "easiest_direction_less_the_perfect_crystal_eV": {"r²SCAN": -1.24, "PBEsol": -1.36, "RPBE": -0.99}, "agreement": "The methods agree on the sign. In r²SCAN, PBEsol and RPBE the activation energy is lower along the interface. They span 0.37 eV, or 27% of the largest.", "log10_rates": {"about": "The common logarithm of (kT/h) exp(−E/kT), per second, with that activation energy as E. The prefactor is assumed, and entropies and correlation are left out, so it may be off by a few powers of ten.", "at_100_C": {"easiest direction": {"r²SCAN": 3.2, "PBEsol": 3.3, "RPBE": 3.3, "spread": 0.1}, "perfect crystal": {"r²SCAN": -13.6, "PBEsol": -15.1, "RPBE": -9.9, "spread": 5.2}}, "at_400_C": {"easiest direction": {"r²SCAN": 7.8, "PBEsol": 7.8, "RPBE": 7.8, "spread": 0.0}, "perfect crystal": {"r²SCAN": -1.5, "PBEsol": -2.4, "RPBE": 0.5, "spread": 2.9}}}}, "structures": {"of": "the Cu vacancy, at the interface, relaxed in r²SCAN", "cell_A": [[-7.5849, 5.0566, 0.0], [-5.0566, -7.5849, 0.0], [3.7924, -2.5283, 23.6599]], "interface_at_z_A": 11.83, "symbols": "Ti N Ti N Ti N Ti N Ti N Ti N Ti N Ti N Ti N Cu Cu Cu Cu Cu Cu Cu Cu Cu Cu Cu Cu Cu Ti N Ti N Ti N Ti N Ti N Ti N Ti N Ti N Ti N Ti N Ti N Ti N Ti N Ti N Ti N Ti N Ti N Ti N Ti N Ti N Ti N Ti N Ti N Ti N Ti N Ti N Ti N Cu Cu Cu Cu Cu Cu Cu Cu Cu Cu Cu Cu Cu Cu Cu Cu Cu Cu Cu Cu Cu Cu Cu Cu Cu Cu Cu Cu Cu Cu Cu Cu Cu Cu Cu Cu Cu Cu Cu Cu Cu Cu Cu Cu Cu Cu Cu Cu Cu Cu Cu Cu Cu Cu Cu Cu Cu Cu Cu Cu Cu Cu Cu Cu Cu Cu Cu Cu Cu Cu Cu Cu Cu Cu Cu Cu Cu Cu Cu Cu Cu Cu Cu Cu Cu Cu Cu Cu Cu Cu Cu", "lowest_form_A": [[10.54, 2.14, 19.23], [12.64, 2.53, 19.19], [7.21, -2.96, 19.23], [9.26, -2.53, 19.24], [8.89, -0.43, 19.23], [10.96, -0.0, 19.24], [13.02, 0.43, 19.23], [10.11, -6.74, 19.23], [9.68, -4.68, 19.23], [11.78, -4.2, 19.31], [11.34, -2.1, 19.23], [13.5, -1.66, 19.32], [8.01, 3.84, 19.24], [10.11, 4.21, 19.23], [4.63, -1.31, 19.24], [6.72, -0.87, 19.32], [6.32, 1.26, 19.27], [8.45, 1.66, 19.31], [6.32, 1.26, 21.86], [13.81, -1.35, 21.41], [8.88, -1.25, 21.75], [8.76, 1.35, 21.41], [8.83, 3.83, 21.75], [11.39, -6.36, 21.75], [11.34, -1.28, 21.75], [11.37, 1.24, 21.68], [6.3, -3.79, 21.67], [6.41, -1.18, 21.41], [13.93, 1.26, 21.67], [8.85, -3.77, 21.68], [11.46, -3.88, 21.41], [4.29, 0.85, 12.99], [6.32, 1.26, 12.98], [5.88, 3.4, 12.97], [8.02, 3.79, 13.0], [2.5, -1.7, 13.03], [4.62, -1.26, 13.0], [6.76, -0.87, 12.98], [8.85, -0.42, 12.92], [8.35, 1.68, 12.99], [10.53, 2.12, 13.0], [10.14, 4.22, 13.03], [7.15, -2.94, 12.96], [9.27, -2.54, 12.96], [11.38, -2.12, 12.92], [10.96, 0.01, 12.96], [13.08, 0.41, 12.96], [12.64, 2.53, 12.97], [9.7, -4.65, 13.0], [6.32, 1.26, 15.09], [8.42, 1.68, 15.04], [8.0, 3.79, 15.07], [10.11, 4.21, 15.04], [4.64, -1.26, 15.07], [6.75, -0.84, 15.04], [8.85, -0.42, 15.05], [10.95, -0.0, 15.01], [10.52, 2.1, 15.06], [12.64, 2.53, 15.02], [7.18, -2.94, 15.08], [9.28, -2.53, 15.01], [11.37, -2.11, 15.05], [5.89, 3.37, 15.04], [13.05, 0.42, 15.07], [2.53, -1.68, 15.04], [9.7, -4.63, 15.06], [4.22, 0.84, 15.04], [8.41, 1.68, 17.18], [10.53, 2.11, 17.18], [10.12, 4.21, 17.16], [7.17, -2.95, 17.19], [6.74, -0.84, 17.18], [8.85, -0.42, 17.18], [10.95, 0.0, 17.15], [13.06, 0.42, 17.19], [12.64, 2.53, 17.16], [9.7, -4.64, 17.18], [9.27, -2.53, 17.15], [11.38, -2.11, 17.18], [13.48, -1.69, 17.18], [8.0, 3.79, 17.2], [10.1, -6.74, 17.16], [4.64, -1.26, 17.2], [11.81, -4.21, 17.18], [6.32, 1.26, 17.23], [7.58, 2.55, 23.44], [15.14, -0.02, 23.44], [10.09, 0.03, 23.45], [10.1, 2.51, 23.41], [5.09, -2.51, 23.44], [12.64, -5.08, 23.44], [12.66, -0.01, 23.41], [12.64, 2.53, 23.43], [7.56, -2.52, 23.41], [7.61, 0.0, 23.44], [10.13, -5.04, 23.41], [10.13, -2.56, 23.45], [12.62, -2.53, 23.44], [5.07, 6.33, 1.58], [7.57, -3.8, 1.58], [7.59, 3.79, 1.56], [2.52, -1.27, 1.57], [2.53, 1.27, 1.58], [10.11, -1.26, 1.58], [10.12, 3.8, 1.57], [5.05, -1.26, 1.56], [5.06, 1.25, 1.57], [5.05, 3.8, 1.58], [7.59, -1.28, 1.58], [7.58, 1.27, 1.57], [10.1, 1.26, 1.58], [6.32, 5.05, 3.38], [1.27, 0.0, 3.38], [8.85, 2.53, 3.36], [8.85, 5.06, 3.36], [3.79, -0.0, 3.36], [3.8, 2.53, 3.37], [11.37, 2.52, 3.38], [6.32, -2.52, 3.38], [6.32, 0.0, 3.36], [6.32, 2.52, 3.37], [8.84, -2.54, 3.38], [8.84, 0.0, 3.37], [11.38, 0.01, 3.38], [2.54, -1.28, 5.16], [2.55, 1.26, 5.17], [10.1, 3.8, 5.16], [5.05, -1.25, 5.16], [5.06, 1.25, 5.17], [5.06, 3.77, 5.17], [7.58, -3.79, 5.18], [7.58, -1.24, 5.17], [7.58, 1.27, 5.17], [7.59, 3.78, 5.16], [10.11, -1.27, 5.14], [10.09, 1.26, 5.17], [12.64, 1.26, 5.18], [3.82, -0.04, 7.0], [3.8, 2.5, 6.98], [6.28, -2.49, 6.92], [6.32, 0.03, 7.01], [6.31, 2.5, 7.01], [6.36, 5.02, 6.93], [8.87, -2.49, 6.93], [8.84, 0.02, 6.98], [8.82, 2.56, 6.99], [8.85, 5.06, 7.01], [11.35, -0.04, 6.93], [11.32, 2.53, 6.94], [8.91, -5.06, 6.94], [4.98, 1.22, 8.87], [5.03, 3.76, 8.79], [7.6, -1.24, 8.79], [7.66, 1.3, 8.87], [7.53, 3.84, 8.77], [2.62, -1.23, 8.97], [10.11, -1.26, 8.79], [10.09, 1.29, 8.75], [10.02, 3.76, 8.97], [5.11, -1.32, 8.77], [12.7, 1.2, 8.53], [7.52, -3.73, 8.53], [10.14, -3.82, 8.75], [6.27, 2.54, 10.48], [13.82, 0.2, 10.64], [8.94, -0.19, 10.85], [4.32, -1.35, 11.03], [2.36, 0.27, 11.02], [11.41, 0.15, 10.34], [10.28, 2.26, 11.02], [6.4, -2.74, 10.64], [6.37, -0.02, 10.48], [7.59, -5.06, 10.42], [8.81, -2.68, 10.34], [11.29, -2.34, 10.84], [8.32, 3.88, 11.03]], "top_of_the_easiest_route_A": [[10.54, 2.14, 19.23], [12.64, 2.53, 19.19], [7.21, -2.96, 19.23], [9.26, -2.53, 19.24], [8.89, -0.43, 19.23], [10.96, -0.0, 19.24], [13.02, 0.43, 19.23], [10.11, -6.74, 19.23], [9.68, -4.68, 19.23], [11.78, -4.2, 19.31], [11.34, -2.1, 19.23], [13.5, -1.66, 19.32], [8.01, 3.84, 19.24], [10.11, 4.21, 19.23], [4.63, -1.31, 19.24], [6.72, -0.87, 19.32], [6.32, 1.26, 19.27], [8.45, 1.66, 19.31], [6.32, 1.26, 21.86], [13.81, -1.35, 21.41], [8.88, -1.25, 21.75], [8.76, 1.35, 21.41], [8.83, 3.83, 21.75], [11.39, -6.36, 21.75], [11.34, -1.28, 21.75], [11.37, 1.24, 21.68], [6.3, -3.79, 21.67], [6.41, -1.18, 21.41], [13.93, 1.26, 21.67], [8.85, -3.77, 21.68], [11.46, -3.88, 21.41], [4.26, 0.8, 12.98], [6.32, 1.24, 13.01], [5.91, 3.37, 12.99], [8.01, 3.74, 12.98], [2.53, -1.67, 12.99], [4.61, -1.29, 13.0], [6.73, -0.86, 13.0], [8.84, -0.41, 12.91], [8.36, 1.64, 13.03], [10.56, 2.1, 12.95], [10.07, 4.21, 13.0], [7.13, -2.95, 12.93], [9.25, -2.57, 12.96], [11.37, -2.14, 12.94], [10.95, -0.01, 12.97], [13.08, 0.39, 12.96], [12.65, 2.5, 13.0], [9.66, -4.67, 12.94], [6.31, 1.25, 15.1], [8.42, 1.67, 15.05], [8.0, 3.78, 15.07], [10.11, 4.2, 15.03], [4.63, -1.28, 15.08], [6.74, -0.86, 15.05], [8.85, -0.44, 15.06], [10.95, -0.02, 15.01], [10.53, 2.09, 15.05], [12.64, 2.52, 15.01], [7.15, -2.96, 15.05], [9.27, -2.54, 15.0], [11.37, -2.12, 15.05], [5.89, 3.36, 15.04], [13.06, 0.4, 15.06], [2.52, -1.7, 15.03], [9.69, -4.64, 15.06], [4.21, 0.83, 15.04], [8.42, 1.67, 17.18], [10.53, 2.1, 17.18], [10.11, 4.21, 17.15], [7.16, -2.96, 17.18], [6.74, -0.85, 17.17], [8.85, -0.43, 17.19], [10.95, -0.01, 17.15], [13.06, 0.41, 17.19], [12.64, 2.52, 17.14], [9.69, -4.64, 17.18], [9.27, -2.54, 17.14], [11.38, -2.12, 17.18], [13.48, -1.69, 17.18], [8.0, 3.78, 17.2], [10.1, -6.75, 17.15], [4.64, -1.27, 17.2], [11.8, -4.22, 17.18], [6.32, 1.26, 17.23], [7.58, 2.56, 23.45], [15.14, -0.01, 23.45], [10.09, 0.04, 23.45], [10.1, 2.52, 23.41], [5.09, -2.5, 23.45], [12.64, -5.07, 23.45], [12.66, -0.0, 23.41], [12.64, 2.54, 23.44], [7.56, -2.5, 23.41], [7.61, 0.01, 23.45], [10.13, -5.02, 23.41], [10.13, -2.55, 23.45], [12.62, -2.52, 23.44], [5.07, 6.35, 1.58], [7.58, -3.78, 1.58], [7.59, 3.81, 1.57], [2.53, -1.25, 1.57], [2.54, 1.29, 1.59], [10.12, -1.24, 1.58], [10.12, 3.82, 1.57], [5.06, -1.24, 1.57], [5.06, 1.27, 1.58], [5.06, 3.82, 1.59], [7.59, -1.25, 1.59], [7.59, 1.3, 1.58], [10.11, 1.28, 1.58], [6.33, 5.09, 3.38], [1.27, 0.04, 3.38], [8.86, 2.57, 3.38], [8.86, 5.09, 3.38], [3.8, 0.02, 3.39], [3.8, 2.56, 3.39], [11.38, 2.56, 3.38], [6.32, -2.5, 3.38], [6.33, 0.03, 3.38], [6.33, 2.56, 3.38], [8.85, -2.5, 3.39], [8.85, 0.03, 3.38], [11.38, 0.04, 3.39], [2.53, -1.23, 5.18], [2.53, 1.31, 5.18], [10.12, 3.83, 5.18], [5.08, -1.23, 5.18], [5.07, 1.3, 5.18], [5.07, 3.85, 5.18], [7.58, -3.76, 5.18], [7.59, -1.22, 5.18], [7.61, 1.31, 5.17], [7.6, 3.84, 5.18], [10.12, -1.21, 5.17], [10.12, 1.31, 5.18], [12.65, 1.32, 5.18], [3.8, 0.03, 6.95], [3.8, 2.6, 6.94], [6.33, -2.51, 7.0], [6.37, 0.05, 6.97], [6.36, 2.58, 6.96], [6.32, 5.13, 6.98], [8.84, -2.47, 6.98], [8.86, 0.07, 7.0], [8.87, 2.59, 7.01], [8.87, 5.09, 7.0], [11.4, 0.09, 6.99], [11.36, 2.58, 7.02], [8.85, -5.0, 6.98], [5.08, 1.33, 8.66], [5.07, 3.84, 8.74], [7.6, -1.21, 8.8], [7.66, 1.34, 8.88], [7.57, 3.89, 8.75], [2.54, -1.19, 8.81], [10.14, -1.19, 8.74], [10.08, 1.34, 8.83], [10.12, 3.84, 8.96], [5.11, -1.22, 8.72], [12.67, 1.38, 8.85], [7.57, -3.79, 8.82], [10.14, -3.71, 8.69], [6.17, 2.51, 10.46], [13.94, 0.02, 10.6], [8.89, -0.02, 10.8], [8.48, 3.04, 10.8], [3.87, 0.24, 10.4], [11.42, 0.05, 10.39], [10.84, 2.36, 10.94], [6.53, -2.67, 10.8], [6.32, -0.01, 10.48], [9.0, -4.96, 10.65], [8.93, -2.49, 10.36], [11.34, -2.34, 10.89], [9.01, 5.4, 10.61]]}, "run_times": ["search for forms and paths on the learned potential PET-MAD, 2 runs (176 to 178 atoms): 1,076 to 2,244 s each on 16 vCPUs (AMD EPYC).", "r²SCAN relaxations of forms, paths and saddles in the DFT code, 21 runs (176 to 178 atoms): 355 to 3,262 s each on 16 vCPUs (AMD EPYC, Intel Xeon, Intel Xeon 6975P-C, Intel Xeon Platinum 8488C).", "search for forms and paths on the learned potential PET-MAD, 16 runs (107 to 178 atoms): 2 to 1,938 s each on 8 vCPUs (AMD EPYC, Intel Xeon).", "r²SCAN single point, with a search for lower electronic states, in the DFT code, 11 runs (107 to 176 atoms): 398 to 3,801 s each on 16 vCPUs (AMD EPYC, Intel Xeon).", "PBEsol stresses of the perfect crystal, for its lattice, in the DFT code (1 atoms): 4 s on 16 vCPUs (AMD EPYC).", "PBEsol single point, with a search for lower electronic states, in the DFT code, 3 runs (176 atoms): 765 to 844 s each on 16 vCPUs (AMD EPYC, Intel Xeon).", "RPBE stresses of the perfect crystal, for its lattice, in the DFT code (1 atoms): 5 s on 16 vCPUs (AMD EPYC).", "RPBE single point, with a search for lower electronic states, in the DFT code, 3 runs (176 atoms): 663 to 2,751 s each on 16 vCPUs (AMD EPYC, Intel Xeon).", "r²SCAN single point, with a search for lower electronic states, in the DFT code, 9 runs (108 to 178 atoms): 42 to 110 s each on one H100.", "PBEsol single point, with a search for lower electronic states, in the DFT code, 4 runs (108 to 178 atoms): 26 to 51 s each on one H100.", "RPBE single point, with a search for lower electronic states, in the DFT code, 5 runs (107 to 178 atoms): 25 to 46 s each on one H100.", "r²SCAN single point, with a search for lower electronic states, in the DFT code, 3 runs (109 to 177 atoms): 36 to 82 s each on one H200.", "PBEsol single point, with a search for lower electronic states, in the DFT code, 5 runs (107 to 177 atoms): 20 to 43 s each on one H200.", "RPBE single point, with a search for lower electronic states, in the DFT code, 4 runs (107 to 177 atoms): 26 to 40 s each on one H200.", "r²SCAN relaxations of forms, paths and saddles in the DFT code, 5 runs (107 to 109 atoms): 63 to 765 s each on 8 vCPUs (AMD EPYC)."]}